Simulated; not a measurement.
{"series": "Reactions with Ga(CH3)3 in the gas: exchange of ligands, by its Ga–CH3, at a precursor's Br", "what_changes": "the precursor, which may be a fragment of one or the product of its earlier exchanges, and may never have been made", "about": "These values are gathered from the members' own records, and the series may have further members that aren't given here. A pair of members is compared in the methods that have both. The methods disagree on it if two put it in opposite orders, each by more than any stated margin, and it's otherwise too close to tell if one is within that margin. Signs are counted likewise. A percentage is null where the mean size is within the margin. Agreement between methods doesn't show that they're right.", "quantities": [{"quantity": "the reaction's enthalpy at 298 K, in kJ/mol", "methods_and_checks": ["Single points in def2-TZVPD in PySCF, on ωB97X-D3(BJ) structures (or in a few cases ωB97X-V's) that the learned potential OrbMol-v2 proposed, with harmonic thermal terms. Each is one reaction of free molecules in the gas, which was listed by rule, and the pair may react faster in another way. Against measurements on small molecules, ωB97M-V missed three of our five marks. Its reaction enthalpies are off by 7 kJ/mol on average (8%) in 27 cases with no transition metal, which passed, and by 20 (24%) in 14 with one, which missed. Its 16 rates of abstraction are off threefold on average, which passed. Its 12 other rates are off twentyfold, and their changes between like cases by 106%, which missed. The worst are its only two of transition metals: Ti(NMe2)4 with NH3 is ten million times too slow, for no known reason, and Fe(CO)4 with H2, which changes spin, 20,000 times too fast. Its 20 activation energies are off by 7 kJ/mol (42%), which missed. In that order CCSD(T), which lacks that Ti case, is off by 6%, 16%, elevenfold, eightfold and 21%. Four more cases have no calculated rate. Nearly all the rates are of silanes and germanes, and none is of Mo, W, Ru, Rh or Ir, nor of an exchange between centres, a silylation, an addition to an oxo or a transfer of O."], "members": [{"member": "MoO2Br2 + Ga(CH3)3 → MoO2(CH3)Br + Ga(CH3)2Br", "note": "Its own record has doubts.", "ωB97M-V": -38.2, "PW6B95-D3(BJ)": -33.2, "PBE0-D3(BJ)": -34.3, "r²SCAN-D4": -30.4}, {"member": "ScBr3 + Ga(CH3)3 → Sc(CH3)Br2 + Ga(CH3)2Br", "ωB97M-V": 53.0, "PW6B95-D3(BJ)": 56.5, "PBE0-D3(BJ)": 55.3, "r²SCAN-D4": 58.4}, {"member": "SiBr4 + Ga(CH3)3 → SiBr3CH3 + Ga(CH3)2Br", "ωB97M-V": -98.6, "PW6B95-D3(BJ)": -98.3, "PBE0-D3(BJ)": -99.7, "r²SCAN-D4": -100.8}, {"member": "TiBr4 + Ga(CH3)3 → Ti(CH3)Br3 + Ga(CH3)2Br", "ωB97M-V": -11.4, "PW6B95-D3(BJ)": -0.8, "PBE0-D3(BJ)": -1.7, "r²SCAN-D4": 4.6}], "agreement": {"margin": 4.0, "all methods": {"on_each_member's_sign": {"agree": 3, "disagree": 1}, "on_each_pair's_order": {"agree": 6, "disagree": 0}}, "PW6B95-D3(BJ) against ωB97M-V": {"on_each_member's_sign": {"agree": 3, "disagree": 0, "too_close_to_tell": 1}, "on_each_pair's_order": {"agree": 6, "disagree": 0}, "mean_difference": 4.85, "mean_absolute_difference_as_percent_of_the_mean_size": 9.6, "mean_absolute_difference_in_changes_between_members_as_percent_of_their_mean_size": 6.7}, "PBE0-D3(BJ) against ωB97M-V": {"on_each_member's_sign": {"agree": 3, "disagree": 0, "too_close_to_tell": 1}, "on_each_pair's_order": {"agree": 6, "disagree": 0}, "mean_difference": 3.7, "mean_absolute_difference_as_percent_of_the_mean_size": 8.4, "mean_absolute_difference_in_changes_between_members_as_percent_of_their_mean_size": 7.1}, "r²SCAN-D4 against ωB97M-V": {"on_each_member's_sign": {"agree": 3, "disagree": 1}, "on_each_pair's_order": {"agree": 6, "disagree": 0}, "mean_difference": 6.75, "mean_absolute_difference_as_percent_of_the_mean_size": 15.6, "mean_absolute_difference_in_changes_between_members_as_percent_of_their_mean_size": 11.8}}}, {"quantity": "the enthalpy of the fastest path's highest saddle over the free reactants at 298 K, in kJ/mol", "methods_and_checks": ["Single points in def2-TZVPD in PySCF, on ωB97X-D3(BJ) structures (or in a few cases ωB97X-V's) that the learned potential OrbMol-v2 proposed, with harmonic thermal terms. Each is one reaction of free molecules in the gas, which was listed by rule, and the pair may react faster in another way. Against measurements on small molecules, ωB97M-V missed three of our five marks. Its reaction enthalpies are off by 7 kJ/mol on average (8%) in 27 cases with no transition metal, which passed, and by 20 (24%) in 14 with one, which missed. Its 16 rates of abstraction are off threefold on average, which passed. Its 12 other rates are off twentyfold, and their changes between like cases by 106%, which missed. The worst are its only two of transition metals: Ti(NMe2)4 with NH3 is ten million times too slow, for no known reason, and Fe(CO)4 with H2, which changes spin, 20,000 times too fast. Its 20 activation energies are off by 7 kJ/mol (42%), which missed. In that order CCSD(T), which lacks that Ti case, is off by 6%, 16%, elevenfold, eightfold and 21%. Four more cases have no calculated rate. Nearly all the rates are of silanes and germanes, and none is of Mo, W, Ru, Rh or Ir, nor of an exchange between centres, a silylation, an addition to an oxo or a transfer of O."], "members": [{"member": "MoO2Br2 + Ga(CH3)3 → MoO2(CH3)Br + Ga(CH3)2Br", "note": "Its own record has doubts.", "ωB97M-V": 2.1, "PW6B95-D3(BJ)": -4.7, "PBE0-D3(BJ)": -2.5, "r²SCAN-D4": -8.0}, {"member": "SiBr4 + Ga(CH3)3 → SiBr3CH3 + Ga(CH3)2Br", "ωB97M-V": 101.7, "PW6B95-D3(BJ)": 94.2, "PBE0-D3(BJ)": 93.2, "r²SCAN-D4": 98.7}, {"member": "TiBr4 + Ga(CH3)3 → Ti(CH3)Br3 + Ga(CH3)2Br", "ωB97M-V": 5.4, "PW6B95-D3(BJ)": 3.6, "PBE0-D3(BJ)": 6.8, "r²SCAN-D4": 18.5}], "agreement": {"margin": 4.0, "all methods": {"on_each_member's_sign": {"agree": 1, "disagree": 0, "too_close_to_tell": 2}, "on_each_pair's_order": {"agree": 2, "disagree": 0, "too_close_to_tell": 1}}, "PW6B95-D3(BJ) against ωB97M-V": {"on_each_member's_sign": {"agree": 1, "disagree": 0, "too_close_to_tell": 2}, "on_each_pair's_order": {"agree": 2, "disagree": 0, "too_close_to_tell": 1}, "mean_difference": -5.37, "mean_absolute_difference_as_percent_of_the_mean_size": 14.7, "mean_absolute_difference_in_changes_between_members_as_percent_of_their_mean_size": 5.7}, "PBE0-D3(BJ) against ωB97M-V": {"on_each_member's_sign": {"agree": 2, "disagree": 0, "too_close_to_tell": 1}, "on_each_pair's_order": {"agree": 2, "disagree": 0, "too_close_to_tell": 1}, "mean_difference": -3.9, "mean_absolute_difference_as_percent_of_the_mean_size": 13.3, "mean_absolute_difference_in_changes_between_members_as_percent_of_their_mean_size": 9.9}, "r²SCAN-D4 against ωB97M-V": {"on_each_member's_sign": {"agree": 2, "disagree": 0, "too_close_to_tell": 1}, "on_each_pair's_order": {"agree": 2, "disagree": 0, "too_close_to_tell": 1}, "mean_difference": 0.0, "mean_absolute_difference_as_percent_of_the_mean_size": 24.0, "mean_absolute_difference_in_changes_between_members_as_percent_of_their_mean_size": 23.3}}}]}